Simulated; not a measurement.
{"material": "Cmm2 V₂MoO₈(010) on Pm-3m CsPbCl₃(110)", "family": "junctions of semiconductors and insulators", "design": {"substrate": "CsPbCl3", "film": "V2MoO8", "fit": 1}, "method": "One abrupt interface between two stoichiometric slabs in vacuum, at 0 K, with the film strained to the substrate. Indices are on the axes of each space group's standard setting. Each crystal was relaxed beforehand in r²SCAN+rVV10 in VASP. The learned potential PET-MAD ranked its faces and endings, and with D3 chose the arrangement, and but for magnetic metals and some other magnets set the film's thinning and inner displacements and each slab's far face, which DFT holds as they are. r²SCAN+rVV10 in our DFT code (PAW, 480 eV, dipole correction) relaxed up to 6 Å on each side of the interface, and the same atoms of each slab alone, for up to three pairs of endings. The values are those of the pair with the highest work of separation less the cost of its two cuts, which is the potential's less what the bare slabs gain in DFT. Band edges are those of the unstrained bulk crystals in HSE06, plus any spin–orbit shift, lined up by the atoms' potentials in each slab's middle, and followed to the interface along any field there. The spin–orbit shifts of CsPbCl₃ are HSE06's own, on that build. They're how far the whole zone's edges move, against the mean potential, when the coupling is turned on. The spin–orbit shifts of V₂MoO₈ are from r²SCAN in VASP.", "check_against_measurements": {"summary": "The valence offsets were compared with published measurements on 103 pairs, whatever face was measured, and the conduction offsets on 40, many of them derived from measured gaps. They were 0.91 and 0.93 eV off (root mean square). Half of the valence offsets were within 0.38 eV, but 19 missed by over 1 eV, and the worst by 3.9 eV. Sorted afterwards, those with a face that is said to be made neutral by a partly filled plane, or with a warning of a field, did no better than predicting no change, and those with a gap of over 6 eV were about 1.2 eV off. The work and the dipole are unchecked. About a fifth of the library was added after this comparison: most of its magnets, ordered alloys and semimetals, every crystal of over 24 atoms, and those with Pr, Nd or a noble gas.", "properties": {"valence offset": {"bar": "missed, with a mean error in a change of 0.92 eV, against a bar of 0.35 and 1.76 for predicting no change", "least_change_taken_as_resolved": "0.95 eV"}, "conduction offset": {"bar": "missed, with a mean error in a change of 0.70 eV, against a bar of 0.35 and 1.42 for predicting no change", "least_change_taken_as_resolved": "0.95 eV"}}}, "known_limit": "Our DFT code often warns that a k-mesh, which is shifted off Γ, lacks the crystal's symmetry. For 107 bulk crystals with that warning, the HSE06 gaps were within 0.1 eV of VASP's. Its effect on the slabs is untested.", "warnings": ["Nothing tests how far the two crystals would react in time, or whether this interface could be grown. Other faces, endings or oxygen contents can give very different values."], "caution": "Some of these results are doubtful; see the notes after them.", "substrate": {"formula": "CsPbCl3", "space_group": "Pm-3m", "lattice_lengths_A": [5.625, 5.625, 5.625], "face": "(110)", "cells_in_the_ending": 1, "outer_planes_before_relaxing": "Cl, CsPbCl at 2.0 Å (the cut goes through a plane of Cl₂, and leaves it partly filled, with Cl)", "on_the_relaxed_bare_face": "each element's outermost atom lies at a depth of 0.0 Å for Cl, 1.1 Å for Pb and 1.6 Å for Cs", "hse06_gap_eV": 1.34, "r2scan_rvv10_gap_without_spin_orbit_coupling_eV": 2.31, "spin_orbit_coupling_included": true, "bare_ionisation_energy_eV": 5.4, "bare_electron_affinity_eV": 4.06}, "film": {"formula": "V2MoO8", "space_group": "Cmm2", "lattice_lengths_A": [3.654, 19.198, 3.999], "face": "(010)", "cells_in_the_ending": 1, "outer_planes_before_relaxing": "O, VO at 0.4 Å, O at 2.1 Å", "on_the_relaxed_bare_face": "each element's outermost atom lies at a depth of 0.0 Å for O, 0.9 Å for V and 4.5 Å for Mo", "note": "The lattice lengths are the unstrained crystal's, and the bare levels the strained film's.", "hse06_gap_eV": 1.95, "r2scan_rvv10_gap_without_spin_orbit_coupling_eV": 1.01, "spin_orbit_coupling_included": true, "bare_ionisation_energy_eV": null, "bare_electron_affinity_eV": null}, "fit": "6 cells of V₂MoO₈(010) on 2 of CsPbCl₃(110), with [001] along [1-10], in 89.5 Å² and 248 atoms; the film is strained by +2.6% and −0.5% in the plane and −1.1% along its normal", "values": {"valence_offset_eV": -2.9, "conduction_offset_eV": -2.3, "work_of_separation_J_per_m2": 0.3, "shortest_distance_across_A": 2.46, "interface_dipole_eV": null, "alignment": "a broken gap (type III), with the lower conduction edge in V₂MoO₈ and the higher valence edge in CsPbCl₃"}, "standard_errors": {"valence_offset_eV": 0.2, "conduction_offset_eV": 0.2, "interface_dipole_eV": null}, "definitions": {"valence_offset_eV": "The film's valence edge less the substrate's.", "conduction_offset_eV": "The film's conduction edge less the substrate's.", "work_of_separation_J_per_m2": "The energy to part the interface into two relaxed slabs, with the film still strained.", "shortest_distance_across_A": "The shortest distance between an atom of the substrate and one of the film.", "interface_dipole_eV": "How far joining raises the film's levels against the substrate's, from where a common vacuum level puts them.", "standard_errors": "Rough allowances for tied endings, a field in a slab, charge in r²SCAN's bands or a semimetal's gap on the k-mesh. They aren't statistical, and leave out the method's own error."}, "search": ["the learned potential PET-MAD, with D3's dispersion, relaxed 32 placings, and has a work of separation of 0.39 J/m² for this one", "CsPbCl₃ ends, before relaxing and in one cell of its face, in Cl, CsPbCl at 2.0 Å (the cut goes through a plane of Cl₂, and leaves it partly filled, with Cl)", "V₂MoO₈ ends, before relaxing and in one cell of its face, in O, VO at 0.4 Å, O at 2.1 Å"], "other_endings": [], "bonding": "shortest distance across 2.46 Å (V–Cl, the film's atom first); contacts within 1.17 times their covalent radii and 0.7 Å of both atoms' shortest: V–Cl 1.1 per nm² at 2.46 Å, O–Cs 3.4 per nm² at 3.13–3.50 Å, V–Cs 1.1 per nm² at 4.07 Å", "structure": {"cell_A": [[0.0, 7.955, 0.0], [-11.25, 0.0, 0.0], [0.0, 0.0, 60.48]], "symbols": "Cl Cs Pb Cl Cl Cl Cs Pb Cl Cl Cl Cs Pb Cl Cl Cl Cs Pb Cl Cl Cl Cs Pb Cl Cl Cl Cs Pb Cl Cl Cl Cs Pb Cl Cl Cl Cs Pb Cl Cl Cl Cs Pb Cl Cl Cl Cs Pb Cl Cl O V O O Mo O O O O V O O V O O Mo O O O O V O O V O O Mo O O O O V O O V O O Mo O O O O V O O V O O Mo O O O O V O O V O O Mo O O O O V O O V O O Mo O O O O V O O V O O Mo O O O O V O O V O O Mo O O O O V O O V O O Mo O O O O V O O V O O Mo O O O O V O O V O O Mo O O O O V O O V O O Mo O O O O V O O V O O Mo O O O O V O O V O O Mo O O O O V O O V O O Mo O O O O V O O V O O Mo O O O O V O O V O O Mo O O O O V O", "substrate_atoms": 50, "positions_from_the_learned_potential_A": [[-2.82, 6.74, 6.79], [-5.63, 0.03, 8.39], [-2.82, 4.31, 7.88], [-5.63, 4.16, 8.31], [-2.82, 1.85, 9.8], [-2.81, 5.55, 10.26], [-5.63, 3.98, 11.94], [-2.81, 0.0, 11.94], [-5.63, 0.0, 11.94], [-2.81, 5.97, 13.93], [-2.81, 1.99, 13.93], [-5.63, 0.0, 15.92], [-2.81, 3.98, 15.92], [-5.63, 3.98, 15.92], [-2.81, 1.99, 17.91], [-2.81, 5.97, 17.91], [-5.63, 3.98, 19.9], [-2.81, 0.0, 19.9], [-5.63, 0.0, 19.9], [-2.84, 5.42, 21.24], [-2.83, 2.04, 21.77], [-5.64, 0.45, 23.61], [-2.75, 4.56, 24.0], [-5.67, 4.21, 23.56], [-2.66, 7.17, 24.06], [-8.45, 6.74, 6.79], [-0.0, 0.03, 8.39], [-8.45, 4.31, 7.88], [-0.0, 4.16, 8.31], [-8.45, 1.85, 9.8], [-8.44, 5.55, 10.26], [0.0, 3.98, 11.94], [-8.44, 0.0, 11.94], [0.0, 0.0, 11.94], [-8.44, 5.97, 13.93], [-8.44, 1.99, 13.93], [0.0, 0.0, 15.92], [-8.44, 3.98, 15.92], [0.0, 3.98, 15.92], [-8.44, 1.99, 17.91], [-8.44, 5.97, 17.91], [0.0, 3.98, 19.9], [-8.44, 0.0, 19.9], [0.0, 0.0, 19.9], [-8.4, 5.61, 21.47], [-8.38, 2.03, 21.89], [-11.21, 0.83, 23.49], [-8.45, 4.32, 23.89], [-11.24, 4.35, 23.34], [-8.58, 6.92, 24.85], [-10.94, 5.92, 53.69], [-1.31, 6.23, 53.32], [-8.98, 3.84, 53.59], [-8.89, 6.06, 51.58], [-8.66, 6.41, 49.73], [-8.76, 4.13, 49.73], [-10.68, 6.11, 49.73], [-1.39, 6.07, 47.89], [-8.89, 4.08, 46.18], [-8.87, 6.45, 46.15], [-10.76, 6.15, 45.78], [-8.88, 6.15, 44.21], [-10.75, 6.45, 43.84], [-10.74, 4.08, 43.82], [-10.76, 6.07, 42.1], [-10.56, 6.38, 40.25], [-10.68, 4.12, 40.26], [-8.83, 6.1, 40.24], [-10.77, 6.07, 38.4], [-10.76, 4.08, 36.68], [-10.74, 6.45, 36.66], [-8.88, 6.15, 36.29], [-10.76, 6.15, 34.72], [-1.37, 6.45, 34.34], [-8.87, 4.08, 34.33], [-8.89, 6.07, 32.61], [-8.65, 6.52, 30.8], [-8.24, 4.09, 30.99], [-10.71, 6.07, 30.81], [-1.38, 5.91, 28.93], [-9.23, 3.8, 26.61], [-8.77, 6.42, 27.39], [-10.53, 6.3, 27.0], [-10.94, 1.95, 53.69], [-1.31, 2.25, 53.32], [-8.98, 7.81, 53.59], [-8.89, 2.08, 51.58], [-8.66, 2.43, 49.73], [-8.76, 0.16, 49.73], [-10.68, 2.14, 49.73], [-1.39, 2.09, 47.89], [-8.89, 0.1, 46.18], [-8.87, 2.47, 46.15], [-10.76, 2.17, 45.78], [-8.88, 2.18, 44.21], [-10.75, 2.48, 43.84], [-10.74, 0.1, 43.82], [-10.76, 2.1, 42.1], [-10.56, 2.4, 40.25], [-10.68, 0.14, 40.26], [-8.83, 2.13, 40.24], [-10.77, 2.09, 38.4], [-10.76, 0.1, 36.68], [-10.74, 2.47, 36.66], [-8.88, 2.17, 36.29], [-10.76, 2.18, 34.72], [-1.37, 2.48, 34.34], [-8.87, 0.1, 34.33], [-8.89, 2.1, 32.61], [-8.53, 2.43, 30.83], [-9.05, 0.21, 30.62], [-10.6, 2.29, 30.77], [-1.22, 2.19, 28.86], [-8.39, 7.94, 27.66], [-8.87, 2.36, 27.22], [-10.41, 1.48, 26.83], [-3.44, 5.92, 53.69], [-5.06, 6.23, 53.32], [-1.48, 3.84, 53.59], [-1.39, 6.06, 51.58], [-1.16, 6.41, 49.73], [-1.26, 4.13, 49.73], [-3.18, 6.11, 49.73], [-5.14, 6.07, 47.89], [-1.39, 4.08, 46.18], [-1.37, 6.45, 46.15], [-3.26, 6.15, 45.78], [-1.38, 6.15, 44.21], [-3.25, 6.45, 43.84], [-3.24, 4.08, 43.82], [-3.26, 6.07, 42.1], [-3.06, 6.38, 40.25], [-3.18, 4.12, 40.26], [-1.33, 6.1, 40.24], [-3.27, 6.07, 38.4], [-3.26, 4.08, 36.68], [-3.24, 6.45, 36.66], [-1.38, 6.15, 36.29], [-3.26, 6.15, 34.72], [-5.12, 6.45, 34.34], [-1.37, 4.08, 34.33], [-1.39, 6.07, 32.61], [-1.17, 6.38, 30.78], [-1.23, 4.14, 30.83], [-3.16, 5.87, 30.77], [-5.14, 6.18, 28.92], [-1.55, 2.53, 26.11], [-1.0, 6.31, 27.29], [-1.75, 5.29, 26.32], [-3.44, 1.95, 53.69], [-5.06, 2.25, 53.32], [-1.48, 7.81, 53.59], [-1.39, 2.08, 51.58], [-1.16, 2.43, 49.73], [-1.26, 0.16, 49.73], [-3.18, 2.14, 49.73], [-5.14, 2.09, 47.89], [-1.39, 0.1, 46.18], [-1.37, 2.47, 46.15], [-3.26, 2.17, 45.78], [-1.38, 2.18, 44.21], [-3.25, 2.48, 43.84], [-3.24, 0.1, 43.82], [-3.26, 2.1, 42.1], [-3.06, 2.4, 40.25], [-3.18, 0.14, 40.26], [-1.33, 2.13, 40.24], [-3.27, 2.09, 38.4], [-3.26, 0.1, 36.68], [-3.24, 2.47, 36.66], [-1.38, 2.17, 36.29], [-3.26, 2.18, 34.72], [-5.12, 2.48, 34.34], [-1.37, 0.1, 34.33], [-1.39, 2.1, 32.61], [-1.1, 2.45, 30.77], [-1.3, 0.14, 30.68], [-3.2, 2.36, 30.68], [-5.24, 1.96, 28.89], [-1.56, 0.0, 27.02], [-0.89, 1.61, 27.22], [-4.56, 1.45, 26.29], [-7.19, 5.92, 53.69], [-8.81, 6.23, 53.32], [-5.23, 3.84, 53.59], [-5.14, 6.06, 51.58], [-4.91, 6.41, 49.73], [-5.01, 4.13, 49.73], [-6.93, 6.11, 49.73], [-8.89, 6.07, 47.89], [-5.14, 4.08, 46.18], [-5.12, 6.45, 46.15], [-7.01, 6.15, 45.78], [-5.13, 6.15, 44.21], [-7.0, 6.45, 43.84], [-6.99, 4.08, 43.82], [-7.01, 6.07, 42.1], [-6.81, 6.38, 40.25], [-6.93, 4.12, 40.26], [-5.08, 6.1, 40.24], [-7.02, 6.07, 38.4], [-7.01, 4.08, 36.68], [-6.99, 6.45, 36.66], [-5.13, 6.15, 36.29], [-7.01, 6.15, 34.72], [-8.87, 6.45, 34.34], [-5.12, 4.08, 34.33], [-5.14, 6.07, 32.61], [-4.83, 6.43, 30.78], [-5.29, 4.08, 30.69], [-6.91, 6.57, 30.79], [-8.89, 5.81, 29.07], [-4.89, 3.99, 27.0], [-5.51, 5.63, 27.28], [-7.23, 5.53, 27.05], [-7.19, 1.95, 53.69], [-8.81, 2.25, 53.32], [-5.23, 7.81, 53.59], [-5.14, 2.08, 51.58], [-4.91, 2.43, 49.73], [-5.01, 0.16, 49.73], [-6.93, 2.14, 49.73], [-8.89, 2.09, 47.89], [-5.14, 0.1, 46.18], [-5.12, 2.47, 46.15], [-7.01, 2.17, 45.78], [-5.13, 2.18, 44.21], [-7.0, 2.48, 43.84], [-6.99, 0.1, 43.82], [-7.01, 2.1, 42.1], [-6.81, 2.4, 40.25], [-6.93, 0.14, 40.26], [-5.08, 2.13, 40.24], [-7.02, 2.09, 38.4], [-7.01, 0.1, 36.68], [-6.99, 2.47, 36.66], [-5.13, 2.17, 36.29], [-7.01, 2.18, 34.72], [-8.87, 2.48, 34.34], [-5.12, 0.1, 34.33], [-5.14, 2.1, 32.61], [-4.94, 2.4, 30.75], [-4.64, 0.16, 30.83], [-6.92, 1.74, 30.77], [-8.82, 2.53, 28.9], [-4.91, 6.61, 26.2], [-5.49, 2.35, 27.2], [-7.18, 2.14, 26.62]], "relaxed_positions_A": [[-2.82, 6.74, 6.79], [-5.63, 0.03, 8.39], [-2.82, 4.31, 7.88], [-5.63, 4.16, 8.31], [-2.82, 1.85, 9.8], [-2.81, 5.55, 10.26], [-5.63, 3.98, 11.94], [-2.81, 0.0, 11.94], [-5.63, 0.0, 11.94], [-2.81, 5.97, 13.93], [-2.81, 1.99, 13.93], [-5.63, 0.0, 15.92], [-2.81, 3.98, 15.92], [-5.63, 3.98, 15.92], [-2.81, 1.99, 17.91], [-2.81, 5.97, 17.91], [-5.63, 3.98, 19.9], [-2.81, 0.0, 19.9], [-5.63, 0.0, 19.9], [-2.85, 5.41, 21.29], [-2.8, 2.02, 21.87], [-5.58, 0.31, 23.5], [-2.72, 4.5, 23.93], [-5.63, 4.17, 23.61], [-2.59, 7.13, 24.17], [-8.45, 6.74, 6.79], [-0.0, 0.03, 8.39], [-8.45, 4.31, 7.88], [-0.0, 4.16, 8.31], [-8.45, 1.85, 9.8], [-8.44, 5.55, 10.26], [0.0, 3.98, 11.94], [-8.44, 0.0, 11.94], [0.0, 0.0, 11.94], [-8.44, 5.97, 13.93], [-8.44, 1.99, 13.93], [0.0, 0.0, 15.92], [-8.44, 3.98, 15.92], [0.0, 3.98, 15.92], [-8.44, 1.99, 17.91], [-8.44, 5.97, 17.91], [0.0, 3.98, 19.9], [-8.44, 0.0, 19.9], [0.0, 0.0, 19.9], [-8.36, 5.67, 21.63], [-8.32, 2.04, 21.94], [-11.14, 0.68, 23.39], [-8.39, 4.2, 23.86], [-11.19, 4.22, 23.46], [-8.52, 6.83, 24.96], [-10.95, 5.93, 53.69], [-1.32, 6.23, 53.32], [-9.0, 3.84, 53.59], [-8.91, 6.06, 51.58], [-8.67, 6.41, 49.73], [-8.77, 4.13, 49.73], [-10.69, 6.12, 49.73], [-1.4, 6.07, 47.89], [-8.9, 4.08, 46.17], [-8.88, 6.45, 46.15], [-10.77, 6.15, 45.78], [-8.9, 6.16, 44.21], [-10.76, 6.45, 43.84], [-10.75, 4.08, 43.82], [-10.77, 6.08, 42.1], [-10.57, 6.38, 40.25], [-10.69, 4.12, 40.26], [-8.84, 6.11, 40.24], [-10.78, 6.07, 38.4], [-10.77, 4.08, 36.68], [-10.75, 6.45, 36.66], [-8.9, 6.15, 36.29], [-10.77, 6.16, 34.72], [-1.38, 6.45, 34.34], [-8.88, 4.08, 34.33], [-8.9, 6.08, 32.61], [-8.62, 6.4, 30.76], [-8.6, 4.13, 30.93], [-10.7, 6.27, 30.88], [-1.35, 5.9, 28.96], [-9.22, 3.92, 26.74], [-8.86, 6.44, 27.36], [-10.62, 6.28, 26.92], [-10.95, 1.95, 53.69], [-1.32, 2.25, 53.32], [-9.0, 7.82, 53.59], [-8.91, 2.09, 51.58], [-8.67, 2.43, 49.73], [-8.77, 0.16, 49.73], [-10.69, 2.14, 49.73], [-1.4, 2.09, 47.89], [-8.9, 0.1, 46.17], [-8.88, 2.48, 46.15], [-10.77, 2.18, 45.78], [-8.9, 2.18, 44.21], [-10.76, 2.48, 43.84], [-10.75, 0.1, 43.82], [-10.77, 2.1, 42.1], [-10.57, 2.4, 40.25], [-10.69, 0.14, 40.26], [-8.84, 2.13, 40.24], [-10.78, 2.09, 38.4], [-10.77, 0.1, 36.68], [-10.75, 2.48, 36.66], [-8.9, 2.18, 36.29], [-10.77, 2.18, 34.72], [-1.38, 2.48, 34.34], [-8.88, 0.1, 34.33], [-8.9, 2.1, 32.61], [-8.63, 2.43, 30.82], [-8.77, 0.14, 30.62], [-10.64, 2.02, 30.79], [-1.24, 2.24, 28.84], [-8.59, 7.97, 27.67], [-8.97, 2.41, 27.21], [-10.51, 1.61, 26.7], [-3.45, 5.93, 53.69], [-5.07, 6.23, 53.32], [-1.5, 3.84, 53.59], [-1.41, 6.06, 51.58], [-1.17, 6.41, 49.73], [-1.27, 4.13, 49.73], [-3.19, 6.12, 49.73], [-5.15, 6.07, 47.89], [-1.4, 4.08, 46.17], [-1.38, 6.45, 46.15], [-3.27, 6.15, 45.78], [-1.4, 6.16, 44.21], [-3.26, 6.45, 43.84], [-3.25, 4.08, 43.82], [-3.27, 6.08, 42.1], [-3.07, 6.38, 40.25], [-3.19, 4.12, 40.26], [-1.34, 6.11, 40.24], [-3.28, 6.07, 38.4], [-3.27, 4.08, 36.68], [-3.25, 6.45, 36.66], [-1.39, 6.15, 36.29], [-3.27, 6.16, 34.72], [-5.13, 6.45, 34.34], [-1.38, 4.08, 34.33], [-1.4, 6.08, 32.61], [-1.17, 6.41, 30.78], [-1.06, 4.12, 30.83], [-3.15, 5.88, 30.82], [-4.96, 6.18, 28.88], [-1.76, 2.51, 26.13], [-1.06, 6.3, 27.29], [-1.88, 5.26, 26.4], [-3.45, 1.95, 53.69], [-5.07, 2.25, 53.32], [-1.5, 7.82, 53.59], [-1.41, 2.09, 51.58], [-1.17, 2.43, 49.73], [-1.27, 0.16, 49.73], [-3.19, 2.14, 49.73], [-5.15, 2.09, 47.89], [-1.4, 0.1, 46.17], [-1.38, 2.48, 46.15], [-3.27, 2.18, 45.78], [-1.4, 2.18, 44.21], [-3.26, 2.48, 43.84], [-3.25, 0.1, 43.82], [-3.27, 2.1, 42.1], [-3.07, 2.4, 40.25], [-3.19, 0.14, 40.26], [-1.34, 2.13, 40.24], [-3.28, 2.09, 38.4], [-3.27, 0.1, 36.68], [-3.25, 2.48, 36.66], [-1.39, 2.18, 36.29], [-3.27, 2.18, 34.72], [-5.13, 2.48, 34.34], [-1.38, 0.1, 34.33], [-1.4, 2.1, 32.61], [-1.11, 2.42, 30.75], [-1.43, 0.16, 30.66], [-3.16, 2.32, 30.68], [-5.27, 1.96, 28.91], [-1.62, 0.02, 27.08], [-0.98, 1.65, 27.19], [-4.69, 1.36, 26.31], [-7.2, 5.93, 53.69], [-8.82, 6.23, 53.32], [-5.25, 3.84, 53.59], [-5.16, 6.06, 51.58], [-4.92, 6.41, 49.73], [-5.02, 4.13, 49.73], [-6.94, 6.12, 49.73], [-8.9, 6.07, 47.89], [-5.15, 4.08, 46.17], [-5.13, 6.45, 46.15], [-7.02, 6.15, 45.78], [-5.15, 6.16, 44.21], [-7.01, 6.45, 43.84], [-7.0, 4.08, 43.82], [-7.02, 6.08, 42.1], [-6.82, 6.38, 40.25], [-6.94, 4.12, 40.26], [-5.09, 6.11, 40.24], [-7.03, 6.07, 38.4], [-7.02, 4.08, 36.68], [-7.0, 6.45, 36.66], [-5.14, 6.15, 36.29], [-7.02, 6.16, 34.72], [-8.88, 6.45, 34.34], [-5.13, 4.08, 34.33], [-5.15, 6.08, 32.61], [-4.83, 6.38, 30.76], [-5.17, 4.09, 30.68], [-6.87, 6.22, 30.69], [-9.09, 5.82, 29.05], [-4.98, 3.93, 26.97], [-5.51, 5.61, 27.29], [-7.23, 5.63, 27.27], [-7.2, 1.95, 53.69], [-8.82, 2.25, 53.32], [-5.25, 7.82, 53.59], [-5.16, 2.09, 51.58], [-4.92, 2.43, 49.73], [-5.02, 0.16, 49.73], [-6.94, 2.14, 49.73], [-8.9, 2.09, 47.89], [-5.15, 0.1, 46.17], [-5.13, 2.48, 46.15], [-7.02, 2.18, 45.78], [-5.15, 2.18, 44.21], [-7.01, 2.48, 43.84], [-7.0, 0.1, 43.82], [-7.02, 2.1, 42.1], [-6.82, 2.4, 40.25], [-6.94, 0.14, 40.26], [-5.09, 2.13, 40.24], [-7.03, 2.09, 38.4], [-7.02, 0.1, 36.68], [-7.0, 2.48, 36.66], [-5.14, 2.18, 36.29], [-7.02, 2.18, 34.72], [-8.88, 2.48, 34.34], [-5.13, 0.1, 34.33], [-5.15, 2.1, 32.61], [-4.92, 2.39, 30.74], [-4.77, 0.14, 30.82], [-6.94, 1.98, 30.78], [-8.95, 2.44, 28.91], [-4.98, 6.55, 26.14], [-5.58, 2.3, 27.2], [-7.28, 2.13, 26.65]], "largest_force_eV_per_A": 0.152}, "notes_on_the_results": {"warnings": ["The slab of CsPbCl₃ carries a field, by which its levels are put 0.18 eV higher at the interface than in its middle. The values are less sure for that.", "In the slab of CsPbCl₃, the elements' potentials have shifted from the bulk's by amounts that differ by 0.28 eV, and their mean places its edges.", "CsPbCl₃'s bare levels, and so the dipole, are those of its partly filled plane, and may be far from a real surface's. So may the line-up, where the crystals hardly bond.", "The slab of V₂MoO₈ carries a field, by which its levels are put 0.20 eV lower at the interface than in its middle. The values are less sure for that.", "In the slab of V₂MoO₈, the elements' potentials have shifted from the bulk's by amounts that differ by 0.33 eV, and their mean places its edges.", "In r²SCAN's narrower gaps the two crystals' bands overlap, so charge that passes between them may make the offsets too small.", "The joined cell has rearranged, moving an atom of Cl in CsPbCl₃ by 2.1 Å and an atom of O in V₂MoO₈ by 1.9 Å, and another search could end elsewhere.", "Alone, the slab of V₂MoO₈ has rearranged, moving an atom of O by 1.8 Å, much as in the joined cell. Its bare levels are that slab's, and the work is measured against it.", "The comparison with measurements had no search of the whole zone, and took every spin–orbit shift from r²SCAN, so it doesn't test how the edges of CsPbCl₃ are found here."], "why_null": "Values of bare_ionisation_energy_eV, bare_electron_affinity_eV and interface_dipole_eV that aren't known to be sound are left out."}, "run_times": ["structure search with the learned potential PET-MAD and D3 (248 atoms): 1,316 s on 16 vCPUs (AMD EPYC).", "r²SCAN+rVV10 potentials and edges of a bulk crystal in our DFT code, 2 runs (5 to 11 atoms): 5 to 14 s each on 16 vCPUs (AMD EPYC, Intel Xeon).", "HSE06 band edges of a bulk crystal in our DFT code, 2 runs (5 to 11 atoms): 9 to 19 s each on 16 vCPUs (AMD EPYC, Intel Xeon).", "r²SCAN+rVV10 relaxation of a slab in our DFT code, 3 runs (50 to 248 atoms): 37 to 1,785 s each on 16 vCPUs (AMD EPYC).", "r²SCAN+rVV10 single point of a slab in our DFT code (248 atoms): 259 s on 60 vCPUs (Intel Xeon).", "r²SCAN+rVV10 single point of a slab in our DFT code, 2 runs (50 to 198 atoms): 38 to 147 s each on 16 vCPUs (AMD EPYC).", "HSE06 band edges of CsPbCl₃, at listed points and over the zone, in our DFT code (5 atoms): 10 s on 16 vCPUs (AMD EPYC).", "HSE06 band edges of CsPbCl₃ over the zone, without and with spin–orbit coupling, each started from r²SCAN, in our DFT code (5 atoms): 109 s on 16 vCPUs (Intel Xeon).", "HSE06 band edges of V₂MoO₈, at listed points and over the zone, in our DFT code (11 atoms): 15 s on 16 vCPUs (AMD EPYC)."]}